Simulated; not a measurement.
{"material": "P-4m2 Ga₂AsP(112) [zincblende (110)] on F-43m ZnTe(110)", "family": "junctions of semiconductors and insulators", "design": {"substrate": "ZnTe", "film": "Ga2AsP", "fit": 1}, "method": "One abrupt interface between two stoichiometric slabs in vacuum, at 0 K, with the film strained to the substrate. Indices are on the axes of each space group's standard setting. Each crystal was relaxed beforehand in r²SCAN+rVV10 in VASP. The learned potential PET-MAD ranked its faces and endings, and with D3 chose the arrangement, and but for magnetic metals and some other magnets set the film's thinning and inner displacements and each slab's far face, which DFT holds as they are. r²SCAN+rVV10 in our DFT code (PAW, 480 eV, dipole correction) relaxed up to 6 Å on each side of the interface, and the same atoms of each slab alone, for up to three pairs of endings. The values are those of the pair with the highest work of separation less the cost of its two cuts, which is the potential's less what the bare slabs gain in DFT. Band edges are those of the unstrained bulk crystals in HSE06, plus any spin–orbit shift from r²SCAN in VASP, lined up by the atoms' potentials in each slab's middle, and followed to the interface along any field there.", "check_against_measurements": {"summary": "The valence offsets were compared with published measurements on 103 pairs, whatever face was measured, and the conduction offsets on 40, many of them derived from measured gaps. They were 0.91 and 0.93 eV off (root mean square). Half of the valence offsets were within 0.38 eV, but 19 missed by over 1 eV, and the worst by 3.9 eV. Sorted afterwards, those with a face that is said to be made neutral by a partly filled plane, or with a warning of a field, did no better than predicting no change, and those with a gap of over 6 eV were about 1.2 eV off. The work and the dipole are unchecked. About a fifth of the library was added after this comparison: most of its magnets, ordered alloys and semimetals, every crystal of over 24 atoms, and those with Pr, Nd or a noble gas.", "properties": {"valence offset": {"bar": "missed, with a mean error in a change of 0.92 eV, against a bar of 0.35 and 1.76 for predicting no change", "least_change_taken_as_resolved": "0.95 eV"}, "conduction offset": {"bar": "missed, with a mean error in a change of 0.70 eV, against a bar of 0.35 and 1.42 for predicting no change", "least_change_taken_as_resolved": "0.95 eV"}}}, "known_limit": "Our DFT code often warns that a k-mesh, which is shifted off Γ, lacks the crystal's symmetry. For 107 bulk crystals with that warning, the HSE06 gaps were within 0.1 eV of VASP's. Its effect on the slabs is untested.", "warnings": ["Ga₂AsP is a small ordered cell, which stands for a crystal whose mixed atoms are usually disordered. Its gap and band edges may differ from a random one's by a few tenths of an eV.", "Nothing tests how far the two crystals would react in time, or whether this interface could be grown. Other faces, endings or oxygen contents can give very different values."], "substrate": {"formula": "ZnTe", "space_group": "F-43m", "lattice_lengths_A": [6.085, 6.085, 6.085], "face": "(110)", "cells_in_the_ending": 1, "outer_planes_before_relaxing": "ZnTe, ZnTe at 2.2 Å", "on_the_relaxed_bare_face": "each element's outermost atom lies at a depth of 0.0 Å for Te and 0.7 Å for Zn", "hse06_gap_eV": 2.03, "r2scan_rvv10_gap_without_spin_orbit_coupling_eV": 1.83, "spin_orbit_coupling_included": true, "bare_ionisation_energy_eV": 5.37, "bare_electron_affinity_eV": 3.34}, "film": {"formula": "Ga2AsP", "space_group": "P-4m2", "lattice_lengths_A": [3.912, 3.912, 5.561], "face": "(112)", "cells_in_the_ending": 1, "outer_planes_before_relaxing": "Ga₂AsP, Ga₂AsP at 2.0 Å", "on_the_relaxed_bare_face": "each element's outermost atom lies at a depth of 0.0 Å for As, 0.1 Å for P and 0.7 Å for Ga", "note": "The lattice lengths are the unstrained crystal's, and the bare levels the strained film's.", "hse06_gap_eV": 1.76, "r2scan_rvv10_gap_without_spin_orbit_coupling_eV": 1.45, "spin_orbit_coupling_included": true, "bare_ionisation_energy_eV": 5.26, "bare_electron_affinity_eV": 3.5}, "fit": "2 cells of Ga₂AsP(112) on 3 of ZnTe(110), with [11-1] along [1-1-2], in 78.6 Å² and 150 atoms; the film is strained by −4.8% and −5.0% in the plane and +3.2% along its normal", "values": {"valence_offset_eV": 0.18, "conduction_offset_eV": -0.09, "work_of_separation_J_per_m2": 0.36, "shortest_distance_across_A": 2.34, "interface_dipole_eV": 0.07, "alignment": "between types I and II, as the two conduction edges are nearly level"}, "standard_errors": {}, "definitions": {"valence_offset_eV": "The film's valence edge less the substrate's.", "conduction_offset_eV": "The film's conduction edge less the substrate's.", "work_of_separation_J_per_m2": "The energy to part the interface into two relaxed slabs, with the film still strained.", "shortest_distance_across_A": "The shortest distance between an atom of the substrate and one of the film.", "interface_dipole_eV": "How far joining raises the film's levels against the substrate's, from where a common vacuum level puts them."}, "search": ["the learned potential PET-MAD, with D3's dispersion, relaxed 32 placings, and has a work of separation of 0.37 J/m² for this one", "ZnTe ends, before relaxing and in one cell of its face, in ZnTe, ZnTe at 2.2 Å", "Ga₂AsP ends, before relaxing and in one cell of its face, in Ga₂AsP, Ga₂AsP at 2.0 Å", "Ga₂AsP's indices are on its ordered cell's axes, and its (112) is the (110) face of its parent zincblende"], "other_endings": [], "bonding": "shortest distance across 2.34 Å (P–Zn, the film's atom first); contacts within 1.17 times their covalent radii and 0.7 Å of both atoms' shortest: P–Zn 2.5 per nm² at 2.34–2.37 Å, Ga–Zn 1.3 per nm² at 2.39 Å, As–Te 1.3 per nm² at 2.61 Å, Ga–Te 2.5 per nm² at 2.68–2.73 Å", "structure": {"cell_A": [[4.303, 6.085, 0.0], [-8.606, 6.085, 0.0], [0.0, 0.0, 56.0]], "symbols": "Zn Te Zn Te Zn Te Zn Te Zn Te Zn Te Zn Te Zn Te Zn Te Zn Te Zn Te Zn Te Zn Te Zn Te Zn Te Zn Te Zn Te Zn Te Zn Te Zn Te Zn Te Zn Te Zn Te Zn Te Zn Te Zn Te Zn Te Ga As P Ga Ga As P Ga Ga As P Ga Ga As P Ga Ga As P Ga Ga As P Ga Ga As P Ga Ga As P Ga Ga As P Ga Ga As P Ga Ga As P Ga Ga As P Ga Ga As P Ga Ga As P Ga Ga As P Ga Ga As P Ga Ga As P Ga Ga As P Ga Ga As P Ga Ga As P Ga Ga As P Ga Ga As P Ga Ga As P Ga Ga As P Ga", "substrate_atoms": 54, "positions_from_the_learned_potential_A": [[-4.31, 5.62, 7.62], [-2.15, 10.49, 6.9], [-2.15, 9.14, 9.16], [-4.31, 7.61, 9.26], [-4.3, 12.16, 11.41], [-2.15, 10.63, 11.36], [-2.15, 9.13, 13.53], [-4.3, 7.61, 13.53], [-4.3, 6.09, 15.68], [-2.15, 10.65, 15.68], [-2.15, 9.13, 17.83], [-4.3, 7.61, 17.83], [-4.32, 6.13, 20.02], [-2.16, 10.65, 19.95], [-2.36, 9.07, 22.03], [-4.27, 7.35, 22.34], [-4.21, 5.07, 24.53], [-2.49, 10.79, 24.07], [-4.31, 11.7, 7.62], [2.15, 4.4, 6.9], [2.15, 3.06, 9.16], [-0.0, 1.53, 9.26], [0.0, 6.07, 11.41], [2.15, 4.55, 11.36], [-6.45, 9.13, 13.53], [-0.0, 1.52, 13.53], [0.0, 0.0, 15.68], [2.15, 4.56, 15.68], [2.15, 3.04, 17.83], [-0.0, 1.52, 17.83], [-4.31, 12.13, 19.94], [2.16, 4.53, 20.04], [-6.33, 8.9, 22.09], [-0.0, 1.54, 22.04], [-0.17, 0.33, 24.34], [2.19, 4.65, 24.03], [-0.01, 5.62, 7.62], [-2.15, 4.4, 6.9], [-2.15, 3.06, 9.16], [-0.0, 7.61, 9.26], [-4.3, 6.07, 11.41], [-2.15, 4.55, 11.36], [-2.15, 3.04, 13.53], [0.0, 7.61, 13.53], [-0.0, 6.09, 15.68], [-2.15, 4.56, 15.68], [-2.15, 3.04, 17.83], [-0.0, 7.61, 17.83], [0.04, 6.12, 20.0], [-2.13, 4.65, 19.92], [-2.07, 3.11, 21.99], [-0.02, 7.83, 22.03], [0.05, 6.72, 24.36], [-1.71, 4.61, 24.14], [-7.76, 6.6, 48.38], [-3.61, 10.44, 49.1], [-5.76, 7.49, 48.99], [-5.7, 9.67, 48.34], [-4.89, 6.87, 46.88], [-0.56, 1.46, 46.72], [1.6, 4.53, 46.69], [-2.82, 9.88, 46.82], [2.64, 3.8, 44.73], [-5.91, 7.53, 44.75], [-3.78, 10.61, 44.76], [0.45, 0.74, 44.67], [-2.76, 9.91, 42.75], [1.6, 4.52, 42.71], [-0.57, 1.49, 42.71], [-4.93, 6.82, 42.66], [0.46, 0.77, 40.73], [-3.78, 10.59, 40.68], [-5.96, 7.56, 40.69], [2.59, 3.77, 40.64], [-4.92, 6.85, 38.7], [-0.56, 1.46, 38.66], [1.57, 4.51, 38.66], [-2.79, 9.85, 38.61], [2.6, 3.8, 36.68], [-5.94, 7.54, 36.63], [-3.82, 10.59, 36.64], [0.43, 0.72, 36.59], [-2.78, 9.88, 34.66], [1.58, 4.49, 34.61], [-0.6, 1.45, 34.61], [-4.95, 6.79, 34.57], [0.44, 0.74, 32.63], [-3.8, 10.56, 32.59], [-5.98, 7.53, 32.59], [2.57, 3.74, 32.54], [-4.96, 6.84, 30.64], [-0.57, 1.43, 30.54], [1.59, 4.48, 30.56], [-2.82, 9.82, 30.5], [2.61, 3.8, 28.55], [-6.08, 7.54, 28.61], [-3.81, 10.55, 28.48], [0.29, 0.67, 28.4], [-2.61, 9.8, 26.6], [1.45, 4.56, 26.55], [-0.75, 1.29, 26.39], [-4.58, 6.64, 27.07], [-3.46, 3.55, 48.38], [0.69, 7.4, 49.1], [-1.46, 4.45, 48.99], [-1.4, 6.63, 48.34], [-0.59, 3.83, 46.88], [-4.87, 4.51, 46.72], [-2.71, 7.58, 46.69], [1.48, 6.84, 46.82], [-1.66, 6.85, 44.73], [-1.6, 4.49, 44.75], [0.53, 7.56, 44.76], [-3.85, 3.78, 44.67], [1.54, 6.87, 42.75], [-2.7, 7.56, 42.71], [-4.88, 4.53, 42.71], [-0.63, 3.78, 42.66], [-3.84, 3.82, 40.73], [0.52, 7.55, 40.68], [-1.66, 4.52, 40.69], [-1.71, 6.82, 40.64], [-0.62, 3.81, 38.7], [-4.86, 4.5, 38.66], [-2.74, 7.56, 38.66], [1.51, 6.81, 38.61], [-1.7, 6.84, 36.68], [-1.64, 4.49, 36.63], [0.48, 7.55, 36.64], [-3.87, 3.76, 36.59], [1.52, 6.84, 34.66], [-2.72, 7.53, 34.61], [-4.9, 4.5, 34.61], [-0.65, 3.75, 34.57], [-3.86, 3.79, 32.63], [0.5, 7.52, 32.59], [-1.68, 4.49, 32.59], [-1.73, 6.79, 32.54], [-0.6, 3.78, 30.62], [-4.89, 4.49, 30.61], [-2.77, 7.52, 30.54], [1.5, 6.77, 30.54], [-1.75, 6.88, 28.51], [-1.54, 4.49, 28.53], [0.46, 7.51, 28.61], [-3.73, 3.69, 28.69], [1.21, 7.0, 26.45], [-2.55, 7.45, 26.25], [-4.72, 4.39, 26.74], [-0.71, 3.57, 26.42]], "relaxed_positions_A": [[-4.31, 5.62, 7.62], [-2.15, 10.49, 6.9], [-2.15, 9.14, 9.16], [-4.31, 7.61, 9.26], [-4.3, 12.16, 11.41], [-2.15, 10.63, 11.36], [-2.15, 9.13, 13.53], [-4.3, 7.61, 13.53], [-4.3, 6.09, 15.68], [-2.15, 10.65, 15.68], [-2.15, 9.13, 17.83], [-4.3, 7.61, 17.83], [-4.32, 6.13, 20.02], [-2.17, 10.66, 19.94], [-2.36, 9.09, 22.03], [-4.26, 7.35, 22.32], [-4.21, 5.07, 24.53], [-2.48, 10.79, 24.08], [-4.31, 11.7, 7.62], [2.15, 4.4, 6.9], [2.15, 3.06, 9.16], [-0.0, 1.53, 9.26], [0.0, 6.07, 11.41], [2.15, 4.55, 11.36], [-6.45, 9.13, 13.53], [0.0, 1.52, 13.53], [0.0, 0.0, 15.68], [2.15, 4.56, 15.68], [2.15, 3.04, 17.83], [0.0, 1.52, 17.83], [-4.32, 12.13, 19.94], [2.15, 4.52, 20.05], [-6.33, 8.88, 22.09], [-0.01, 1.53, 22.04], [-0.17, 0.33, 24.35], [2.2, 4.62, 24.05], [-0.01, 5.62, 7.62], [-2.15, 4.4, 6.9], [-2.15, 3.06, 9.16], [-0.0, 7.61, 9.26], [-4.3, 6.07, 11.41], [-2.15, 4.55, 11.36], [-2.15, 3.04, 13.53], [0.0, 7.61, 13.53], [0.0, 6.09, 15.68], [-2.15, 4.56, 15.68], [-2.15, 3.04, 17.83], [0.0, 7.61, 17.83], [0.04, 6.12, 20.01], [-2.13, 4.65, 19.91], [-2.06, 3.11, 21.99], [-0.01, 7.84, 22.03], [0.05, 6.75, 24.38], [-1.71, 4.62, 24.14], [-7.76, 6.59, 48.41], [-3.61, 10.44, 49.13], [-5.76, 7.48, 49.01], [-5.7, 9.66, 48.37], [-4.89, 6.86, 46.9], [-0.56, 1.45, 46.75], [1.6, 4.53, 46.72], [-2.82, 9.87, 46.85], [2.65, 3.79, 44.76], [-5.91, 7.52, 44.77], [-3.78, 10.6, 44.78], [0.45, 0.73, 44.69], [-2.76, 9.9, 42.78], [1.6, 4.51, 42.73], [-0.57, 1.48, 42.73], [-4.93, 6.82, 42.69], [0.46, 0.77, 40.75], [-3.78, 10.59, 40.71], [-5.96, 7.55, 40.71], [2.59, 3.76, 40.66], [-4.92, 6.84, 38.73], [-0.56, 1.45, 38.68], [1.57, 4.5, 38.69], [-2.79, 9.84, 38.64], [2.6, 3.79, 36.71], [-5.94, 7.53, 36.66], [-3.82, 10.58, 36.66], [0.43, 0.71, 36.61], [-2.78, 9.87, 34.68], [1.58, 4.48, 34.63], [-0.6, 1.45, 34.64], [-4.95, 6.78, 34.59], [0.44, 0.73, 32.66], [-3.8, 10.55, 32.61], [-5.98, 7.52, 32.61], [2.57, 3.73, 32.57], [-4.96, 6.84, 30.65], [-0.57, 1.42, 30.55], [1.59, 4.47, 30.58], [-2.82, 9.81, 30.52], [2.61, 3.79, 28.56], [-6.07, 7.53, 28.62], [-3.81, 10.55, 28.5], [0.29, 0.67, 28.41], [-2.61, 9.79, 26.62], [1.44, 4.55, 26.55], [-0.75, 1.29, 26.39], [-4.57, 6.63, 27.07], [-3.46, 3.54, 48.41], [0.69, 7.39, 49.13], [-1.46, 4.44, 49.01], [-1.4, 6.62, 48.37], [-0.59, 3.82, 46.9], [-4.86, 4.5, 46.75], [-2.71, 7.57, 46.72], [1.48, 6.83, 46.85], [-1.66, 6.84, 44.76], [-1.6, 4.48, 44.77], [0.53, 7.56, 44.78], [-3.85, 3.77, 44.69], [1.54, 6.86, 42.78], [-2.7, 7.55, 42.73], [-4.88, 4.52, 42.73], [-0.63, 3.77, 42.69], [-3.84, 3.81, 40.75], [0.52, 7.54, 40.71], [-1.66, 4.51, 40.71], [-1.71, 6.81, 40.66], [-0.62, 3.8, 38.73], [-4.86, 4.49, 38.68], [-2.74, 7.55, 38.69], [1.51, 6.8, 38.64], [-1.7, 6.84, 36.71], [-1.64, 4.48, 36.66], [0.49, 7.54, 36.66], [-3.87, 3.75, 36.61], [1.52, 6.83, 34.68], [-2.72, 7.52, 34.63], [-4.9, 4.49, 34.64], [-0.65, 3.74, 34.59], [-3.86, 3.78, 32.66], [0.5, 7.51, 32.61], [-1.68, 4.48, 32.61], [-1.73, 6.78, 32.57], [-0.6, 3.78, 30.64], [-4.89, 4.48, 30.63], [-2.77, 7.51, 30.56], [1.49, 6.76, 30.56], [-1.76, 6.87, 28.52], [-1.53, 4.49, 28.53], [0.46, 7.5, 28.61], [-3.74, 3.7, 28.7], [1.21, 6.99, 26.44], [-2.55, 7.45, 26.24], [-4.72, 4.38, 26.73], [-0.73, 3.57, 26.4]], "largest_force_eV_per_A": 0.017}, "run_times": ["structure search with the learned potential PET-MAD and D3 (150 atoms): 297 s on 16 vCPUs (Intel Xeon).", "r²SCAN+rVV10 potentials and edges of a bulk crystal in our DFT code, 2 runs (2 to 4 atoms): 4 to 7 s each on 16 vCPUs (AMD EPYC, Intel Xeon).", "HSE06 band edges of a bulk crystal in our DFT code, 2 runs (2 to 4 atoms): 6 to 26 s each on 16 vCPUs (AMD EPYC, Intel Xeon).", "r²SCAN+rVV10 relaxation of a slab in our DFT code, 3 runs (54 to 150 atoms): 29 to 412 s each on 16 vCPUs (AMD EPYC, Intel Xeon).", "r²SCAN+rVV10 single point of a slab in our DFT code, 3 runs (54 to 150 atoms): 29 to 475 s each on 16 vCPUs (AMD EPYC, Intel Xeon)."]}